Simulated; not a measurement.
{"series": "Adsorption of NHx on amorphous Al₂O₃ with 7.2 F per nm²", "what_changes": "the number of H", "about": "These values are gathered from the members' own records, and the series may have further members that aren't given here. A pair of members is compared in the methods that have both. The methods disagree on it if two put it in opposite orders, each by more than any stated margin, and it's otherwise too close to tell if one is within that margin. Signs are counted likewise. A percentage is null where the mean size is within the margin. Agreement between methods doesn't show that they're right.", "quantities": [{"quantity": "adsorption energy, in eV", "methods_and_checks": ["Plane-wave PAW DFT, with one adsorbate in a periodic slab's cell. A learned potential proposed the poses, r²SCAN+rVV10 relaxed the best, and the other functionals took its lowest structure, which they relaxed again on metals and left as it was elsewhere, so another form may be lower in them. Each value is for the lowest structure found in which the adsorbate stays whole, counted from the clean slab and the free adsorbate, and is negative for binding. A member that reacted in every start, or in effect in its lowest structure, is missing. Reactions weren't searched for and no barrier was calculated, so a member with no remark on a lower product may be only metastable too. Members can also differ in their cell, as each one's coverage shows, and unlike surfaces in their slab's thickness and in how fully they're ended."], "members": [{"member": "N", "note": "0.9 per nm²; N bonded to the surface's O at 1.34 Å, with 2 Al–O bonds of the slab opened, reaching below the outermost atoms; counted from a metastable form of the clean slab; its class is unchecked against measurements", "r²SCAN+rVV10": -1.87, "rev-vdW-DF2": -2.26, "RPBE-D3": -2.11, "HSE06-D3": -1.99, "ωB97M-V": -1.81}, {"member": "NH2", "note": "0.9 per nm²; N bonded to the surface's Al at 1.99 Å; counted from a metastable form of the clean slab; its class is unchecked against measurements", "r²SCAN+rVV10": -1.5, "rev-vdW-DF2": -1.43, "RPBE-D3": -1.33, "HSE06-D3": -1.42, "ωB97M-V": -1.42}, {"member": "NH3", "note": "0.9 per nm²; N bonded to the surface's Al at 2.00 Å, with 1 Al–F bond of the slab opened; counted from a metastable form of the clean slab; its class is unchecked against measurements", "r²SCAN+rVV10": -1.74, "rev-vdW-DF2": -1.66, "RPBE-D3": -1.65, "HSE06-D3": -1.72, "ωB97M-V": -1.72}], "agreement": {"margin": 0.05, "all methods": {"on_each_member's_sign": {"agree": 3, "disagree": 0}, "on_each_pair's_order": {"agree": 3, "disagree": 0}}, "rev-vdW-DF2 against r²SCAN+rVV10": {"on_each_member's_sign": {"agree": 3, "disagree": 0}, "on_each_pair's_order": {"agree": 3, "disagree": 0}, "mean_difference": -0.08, "mean_absolute_difference_as_percent_of_the_mean_size": 10.6, "mean_absolute_difference_in_changes_between_members_as_percent_of_their_mean_size": 127.0}, "RPBE-D3 against r²SCAN+rVV10": {"on_each_member's_sign": {"agree": 3, "disagree": 0}, "on_each_pair's_order": {"agree": 3, "disagree": 0}, "mean_difference": 0.00667, "mean_absolute_difference_as_percent_of_the_mean_size": 9.8, "mean_absolute_difference_in_changes_between_members_as_percent_of_their_mean_size": 110.8}, "HSE06-D3 against r²SCAN+rVV10": {"on_each_member's_sign": {"agree": 3, "disagree": 0}, "on_each_pair's_order": {"agree": 3, "disagree": 0}, "mean_difference": -0.00667, "mean_absolute_difference_as_percent_of_the_mean_size": 4.3, "mean_absolute_difference_in_changes_between_members_as_percent_of_their_mean_size": 54.1}, "ωB97M-V against r²SCAN+rVV10": {"on_each_member's_sign": {"agree": 3, "disagree": 0}, "on_each_pair's_order": {"agree": 3, "disagree": 0}, "mean_difference": 0.0533, "mean_absolute_difference_as_percent_of_the_mean_size": 3.1, "mean_absolute_difference_in_changes_between_members_as_percent_of_their_mean_size": 16.2}}}]}